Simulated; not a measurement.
{"material": "P6₃mc BeO(11-20) on Cmce Ba₅Sb₄(001)", "family": "junctions of semiconductors and insulators", "design": {"substrate": "Ba5Sb4", "film": "BeO", "fit": 1}, "method": "One abrupt interface between two stoichiometric slabs in vacuum, at 0 K, with the film strained to the substrate. Indices are on the axes of each space group's standard setting. Each crystal was relaxed beforehand in r²SCAN+rVV10 in VASP. The learned potential PET-MAD ranked its faces and endings, and with D3 chose the arrangement, and but for magnetic metals and some other magnets set the film's thinning and inner displacements and each slab's far face, which DFT holds as they are. r²SCAN+rVV10 in our DFT code (PAW, 480 eV, dipole correction) relaxed up to 6 Å on each side of the interface, and the same atoms of each slab alone, for up to three pairs of endings. The values are those of the pair with the highest work of separation less the cost of its two cuts, which is the potential's less what the bare slabs gain in DFT. Band edges are those of the unstrained bulk crystals in HSE06, plus any spin–orbit shift from r²SCAN in VASP, lined up by the atoms' potentials in each slab's middle, and followed to the interface along any field there.", "check_against_measurements": {"summary": "The valence offsets were compared with published measurements on 103 pairs, whatever face was measured, and the conduction offsets on 40, many of them derived from measured gaps. They were 0.91 and 0.93 eV off (root mean square). Half of the valence offsets were within 0.38 eV, but 19 missed by over 1 eV, and the worst by 3.9 eV. Sorted afterwards, those with a face that is said to be made neutral by a partly filled plane, or with a warning of a field, did no better than predicting no change, and those with a gap of over 6 eV were about 1.2 eV off. The work and the dipole are unchecked. About a fifth of the library was added after this comparison: most of its magnets, ordered alloys and semimetals, every crystal of over 24 atoms, and those with Pr, Nd or a noble gas.", "properties": {"valence offset": {"bar": "missed, with a mean error in a change of 0.92 eV, against a bar of 0.35 and 1.76 for predicting no change", "least_change_taken_as_resolved": "0.95 eV"}, "conduction offset": {"bar": "missed, with a mean error in a change of 0.70 eV, against a bar of 0.35 and 1.42 for predicting no change", "least_change_taken_as_resolved": "0.95 eV"}}}, "known_limit": "Our DFT code often warns that a k-mesh, which is shifted off Γ, lacks the crystal's symmetry. For 107 bulk crystals with that warning, the HSE06 gaps were within 0.1 eV of VASP's. Its effect on the slabs is untested.", "warnings": ["Nothing tests how far the two crystals would react in time, or whether this interface could be grown. Other faces, endings or oxygen contents can give very different values."], "substrate": {"formula": "Ba5Sb4", "space_group": "Cmce", "lattice_lengths_A": [17.812, 9.064, 9.107], "face": "(001)", "cells_in_the_ending": 1, "outer_planes_before_relaxing": "Ba₂, Sb at 0.5 Å, BaSb₂ at 1.5 Å, Sb at 2.5 Å", "on_the_relaxed_bare_face": "each element's outermost atom lies at a depth of 0.0 Å for Ba and 0.5 Å for Sb", "hse06_gap_eV": 0.71, "r2scan_rvv10_gap_without_spin_orbit_coupling_eV": 0.46, "spin_orbit_coupling_included": true, "bare_ionisation_energy_eV": 2.47, "bare_electron_affinity_eV": 1.76}, "film": {"formula": "BeO", "space_group": "P6_3mc", "lattice_lengths_A": [2.689, 2.689, 4.366], "face": "(11-20)", "cells_in_the_ending": 1, "outer_planes_before_relaxing": "Be₂O₂, Be₂O₂ at 1.3 Å, Be₂O₂ at 2.7 Å", "on_the_relaxed_bare_face": "each element's outermost atom lies at a depth of 0.0 Å for O and 0.2 Å for Be", "note": "The lattice lengths are the unstrained crystal's, and the bare levels the strained film's.", "hse06_gap_eV": 9.59, "r2scan_rvv10_gap_without_spin_orbit_coupling_eV": 8.51, "spin_orbit_coupling_included": false, "bare_ionisation_energy_eV": 8.55, "bare_electron_affinity_eV": -1.04}, "fit": "4 cells of BeO(11-20) on 1 of Ba₅Sb₄(001), with [1-100] along [010], in 80.7 Å² and 237 atoms; the film is strained by +2.0% and −2.7% in the plane and +0.6% along its normal", "values": {"valence_offset_eV": -5.71, "conduction_offset_eV": 3.17, "work_of_separation_J_per_m2": 0.4, "shortest_distance_across_A": 2.8, "interface_dipole_eV": 0.38, "alignment": "straddling (type I), with the lower conduction edge in Ba₅Sb₄ and the higher valence edge in Ba₅Sb₄"}, "standard_errors": {}, "definitions": {"valence_offset_eV": "The film's valence edge less the substrate's.", "conduction_offset_eV": "The film's conduction edge less the substrate's.", "work_of_separation_J_per_m2": "The energy to part the interface into two relaxed slabs, with the film still strained.", "shortest_distance_across_A": "The shortest distance between an atom of the substrate and one of the film.", "interface_dipole_eV": "How far joining raises the film's levels against the substrate's, from where a common vacuum level puts them."}, "search": ["the learned potential PET-MAD, with D3's dispersion, relaxed 32 placings, and has a work of separation of 0.69 J/m² for this one", "Ba₅Sb₄ ends, before relaxing and in one cell of its face, in Ba₂, Sb at 0.5 Å, BaSb₂ at 1.5 Å, Sb at 2.5 Å", "BeO ends, before relaxing and in one cell of its face, in Be₂O₂, Be₂O₂ at 1.3 Å, Be₂O₂ at 2.7 Å"], "other_endings": [], "bonding": "shortest distance across 2.80 Å (Be–Sb, the film's atom first); contacts within 1.17 times their covalent radii and 0.7 Å of both atoms' shortest: Be–Ba 5.0 per nm² at 3.01–3.54 Å, O–Ba 5.0 per nm² at 3.01–3.12 Å", "structure": {"cell_A": [[9.064, 0.0, 0.0], [-4.532, 8.906, 0.0], [0.0, 0.0, 51.2]], "symbols": "Ba Ba Sb Ba Sb Sb Sb Ba Ba Ba Ba Sb Ba Sb Sb Sb Ba Ba Ba Ba Sb Ba Sb Sb Sb Ba Ba Ba Ba Sb Ba Sb Sb Sb Ba Ba Ba Ba Sb Ba Sb Sb Sb Ba Ba Be Be O O Be Be O O Be Be O O Be Be O O Be Be O O Be Be O O Be Be O O Be Be O O Be Be O O Be Be O O Be Be O O Be Be O O Be Be O O Be Be O O Be Be O O Be Be O O Be Be O O Be Be O O Be Be O O Be Be O O Be Be O O Be Be O O Be Be O O Be Be O O Be Be O O Be Be O O Be Be O O Be Be O O Be Be O O Be Be O O Be Be O O Be Be O O Be Be O O Be Be O O Be Be O O Be Be O O Be Be O O Be Be O O Be Be O O Be Be O O Be Be O O Be Be O O Be Be O O Be Be O O Be Be O O Be Be O O Be Be O O Be Be O O", "substrate_atoms": 45, "positions_from_the_learned_potential_A": [[1.31, 6.17, 6.64], [5.84, 2.75, 6.65], [3.6, 0.01, 7.03], [0.12, 0.01, 7.89], [-0.19, 3.47, 7.91], [4.34, 5.45, 7.9], [5.65, 0.0, 9.06], [2.87, 2.6, 9.49], [-1.65, 6.31, 9.48], [7.5, 2.56, 11.01], [2.97, 6.34, 11.01], [1.02, 0.0, 11.45], [4.53, 0.0, 12.48], [-0.0, 5.37, 12.48], [4.53, 3.54, 12.48], [8.04, 0.0, 13.51], [-2.99, 6.3, 13.99], [1.54, 2.6, 13.99], [1.54, 6.3, 15.52], [6.07, 2.6, 15.52], [3.51, 0.0, 16.0], [0.0, 0.0, 17.03], [0.0, 3.54, 17.03], [4.53, 5.37, 17.03], [5.56, 0.0, 18.06], [2.99, 2.6, 18.54], [-1.54, 6.3, 18.54], [7.52, 2.6, 20.07], [2.99, 6.3, 20.07], [1.02, 0.0, 20.55], [4.53, 0.0, 21.58], [-0.0, 5.37, 21.58], [4.53, 3.54, 21.58], [8.04, 0.0, 22.61], [-2.97, 6.36, 23.14], [1.56, 2.53, 23.13], [1.7, 6.28, 24.57], [6.2, 2.63, 24.61], [-1.16, 8.9, 25.0], [8.97, 0.01, 26.65], [0.18, 3.47, 26.09], [4.69, 5.45, 26.11], [5.41, 0.0, 26.94], [3.21, 2.82, 27.51], [-1.25, 6.14, 27.46], [-0.23, 5.95, 44.38], [3.11, 3.72, 44.37], [-0.09, 4.44, 44.56], [2.96, 2.21, 44.55], [2.18, 6.07, 43.28], [0.69, 3.85, 43.28], [2.2, 4.4, 43.25], [0.67, 2.18, 43.25], [-0.08, 6.07, 41.87], [2.95, 3.84, 41.87], [-0.06, 4.4, 41.89], [2.93, 2.17, 41.88], [2.19, 6.07, 40.54], [0.68, 3.84, 40.54], [2.2, 4.4, 40.54], [0.67, 2.17, 40.54], [-0.07, 6.07, 39.19], [2.95, 3.84, 39.19], [-0.06, 4.4, 39.19], [2.93, 2.17, 39.19], [2.19, 6.07, 37.84], [0.68, 3.84, 37.84], [2.2, 4.4, 37.84], [0.67, 2.17, 37.84], [-0.07, 6.07, 36.48], [2.95, 3.84, 36.48], [-0.06, 4.4, 36.48], [2.93, 2.17, 36.48], [2.19, 6.07, 35.13], [0.68, 3.84, 35.13], [2.2, 4.4, 35.13], [0.67, 2.17, 35.13], [-0.07, 6.07, 33.8], [2.95, 3.85, 33.81], [-0.06, 4.41, 33.77], [2.94, 2.18, 33.78], [2.18, 6.07, 32.47], [0.69, 3.84, 32.47], [2.21, 4.4, 32.42], [0.66, 2.18, 32.43], [-0.07, 6.08, 31.07], [2.96, 3.84, 31.09], [-0.04, 4.4, 31.06], [2.94, 2.17, 31.08], [2.02, 5.92, 29.94], [0.83, 3.69, 29.95], [2.19, 4.39, 29.74], [0.7, 2.17, 29.77], [4.3, 5.95, 44.38], [-1.43, 3.72, 44.37], [4.45, 4.44, 44.56], [7.49, 2.21, 44.55], [-2.35, 6.07, 43.28], [5.22, 3.85, 43.28], [6.74, 4.4, 43.25], [5.2, 2.18, 43.25], [4.45, 6.07, 41.87], [-1.58, 3.84, 41.87], [4.47, 4.4, 41.89], [7.46, 2.17, 41.88], [-2.34, 6.07, 40.54], [5.21, 3.84, 40.54], [6.73, 4.4, 40.54], [5.2, 2.17, 40.54], [4.46, 6.07, 39.19], [-1.59, 3.84, 39.19], [4.47, 4.4, 39.19], [7.46, 2.17, 39.19], [-2.34, 6.07, 37.84], [5.21, 3.84, 37.84], [6.73, 4.4, 37.84], [5.2, 2.17, 37.84], [4.46, 6.07, 36.48], [-1.59, 3.84, 36.48], [4.47, 4.4, 36.48], [7.46, 2.17, 36.48], [-2.34, 6.07, 35.13], [5.21, 3.84, 35.13], [6.73, 4.4, 35.13], [5.2, 2.17, 35.13], [4.45, 6.07, 33.81], [-1.58, 3.84, 33.81], [4.47, 4.41, 33.78], [7.47, 2.18, 33.77], [-2.34, 6.07, 32.51], [5.22, 3.84, 32.48], [6.74, 4.41, 32.43], [5.2, 2.18, 32.42], [4.41, 6.08, 31.09], [-1.55, 3.85, 31.08], [4.47, 4.42, 31.08], [7.46, 2.19, 31.06], [-2.58, 5.93, 30.16], [5.41, 3.75, 30.01], [6.73, 4.48, 29.78], [5.21, 2.26, 29.74], [4.3, 1.5, 44.38], [3.11, 8.18, 44.37], [-0.09, 8.89, 44.56], [2.96, 6.67, 44.55], [6.71, 1.62, 43.28], [0.69, 8.3, 43.28], [2.2, 8.86, 43.25], [0.67, 6.63, 43.25], [4.45, 1.61, 41.87], [2.95, 8.29, 41.87], [-0.06, 8.85, 41.89], [2.93, 6.63, 41.88], [6.72, 1.62, 40.54], [0.68, 8.3, 40.54], [2.2, 8.85, 40.54], [0.67, 6.63, 40.54], [4.46, 1.62, 39.19], [2.95, 8.3, 39.19], [-0.06, 8.85, 39.19], [2.93, 6.63, 39.19], [6.72, 1.62, 37.84], [0.68, 8.3, 37.84], [2.2, 8.85, 37.84], [0.67, 6.63, 37.84], [4.46, 1.62, 36.48], [2.95, 8.3, 36.48], [-0.06, 8.85, 36.48], [2.93, 6.63, 36.48], [6.72, 1.62, 35.13], [0.68, 8.3, 35.13], [2.2, 8.85, 35.13], [0.67, 6.63, 35.13], [4.46, 1.61, 33.8], [2.94, 8.3, 33.8], [-0.06, 8.86, 33.76], [2.93, 6.63, 33.77], [6.72, 1.61, 32.47], [0.68, 8.29, 32.43], [2.2, 8.86, 32.42], [0.67, 6.63, 32.42], [4.45, 1.61, 31.06], [2.93, 8.3, 31.06], [-0.04, 8.86, 31.0], [2.9, 6.62, 31.05], [6.55, 1.51, 29.95], [0.81, 8.22, 29.71], [6.75, 0.0, 29.75], [0.67, 6.64, 29.71], [-0.23, 1.5, 44.38], [-1.43, 8.18, 44.37], [4.45, 8.89, 44.56], [-1.57, 6.67, 44.55], [2.18, 1.62, 43.28], [-3.84, 8.3, 43.28], [-2.33, 8.86, 43.25], [5.2, 6.63, 43.25], [-0.08, 1.61, 41.87], [-1.58, 8.29, 41.87], [4.47, 8.85, 41.89], [-1.6, 6.63, 41.88], [2.19, 1.62, 40.54], [-3.85, 8.3, 40.54], [-2.33, 8.85, 40.54], [5.2, 6.63, 40.54], [-0.07, 1.62, 39.19], [-1.59, 8.3, 39.19], [4.47, 8.85, 39.19], [-1.6, 6.63, 39.19], [2.19, 1.62, 37.84], [-3.85, 8.3, 37.84], [-2.33, 8.85, 37.84], [5.2, 6.63, 37.84], [-0.07, 1.62, 36.48], [-1.59, 8.3, 36.48], [4.47, 8.85, 36.48], [-1.6, 6.63, 36.48], [2.19, 1.62, 35.13], [-3.85, 8.3, 35.13], [-2.33, 8.85, 35.13], [5.2, 6.63, 35.13], [-0.08, 1.62, 33.81], [-1.58, 8.3, 33.81], [4.46, 8.86, 33.78], [-1.59, 6.64, 33.79], [2.19, 1.61, 32.5], [-3.85, 8.29, 32.5], [-2.32, 8.86, 32.42], [5.19, 6.63, 32.44], [-0.11, 1.62, 31.08], [-1.54, 8.3, 31.06], [4.46, 8.86, 31.11], [-1.59, 6.64, 31.11], [1.98, 1.43, 30.1], [-3.68, 8.15, 30.08], [-2.37, 8.86, 29.74], [5.22, 6.68, 29.8]], "relaxed_positions_A": [[1.31, 6.17, 6.64], [5.84, 2.75, 6.65], [3.6, 0.01, 7.03], [0.12, 0.01, 7.89], [-0.19, 3.47, 7.91], [4.34, 5.45, 7.9], [5.65, 0.0, 9.06], [2.87, 2.6, 9.49], [-1.65, 6.31, 9.48], [7.5, 2.56, 11.01], [2.97, 6.34, 11.01], [1.02, 0.0, 11.45], [4.53, 0.0, 12.48], [0.0, 5.37, 12.48], [4.53, 3.54, 12.48], [8.04, 0.0, 13.51], [-2.99, 6.3, 13.99], [1.54, 2.6, 13.99], [1.54, 6.3, 15.52], [6.07, 2.6, 15.52], [3.51, 0.0, 16.0], [0.0, 0.0, 17.03], [0.0, 3.54, 17.03], [4.53, 5.37, 17.03], [5.56, 0.0, 18.06], [2.99, 2.6, 18.54], [-1.54, 6.3, 18.54], [7.52, 2.6, 20.07], [2.99, 6.3, 20.07], [1.02, 0.0, 20.55], [4.53, 0.0, 21.58], [0.0, 5.37, 21.58], [4.53, 3.54, 21.58], [8.04, 0.0, 22.61], [-2.99, 6.35, 23.06], [1.54, 2.56, 23.08], [1.67, 6.28, 24.56], [6.2, 2.63, 24.59], [-1.18, 8.9, 24.99], [8.98, 0.01, 26.35], [0.16, 3.47, 26.22], [4.69, 5.44, 26.16], [5.46, 0.0, 26.91], [3.24, 2.76, 27.41], [-1.26, 6.2, 27.39], [-0.22, 5.95, 44.37], [3.11, 3.72, 44.37], [-0.08, 4.44, 44.55], [2.97, 2.21, 44.55], [2.19, 6.07, 43.27], [0.7, 3.85, 43.27], [2.21, 4.4, 43.24], [0.68, 2.17, 43.24], [-0.07, 6.07, 41.86], [2.96, 3.84, 41.86], [-0.05, 4.4, 41.88], [2.94, 2.17, 41.88], [2.2, 6.07, 40.54], [0.69, 3.84, 40.54], [2.21, 4.4, 40.54], [0.67, 2.17, 40.54], [-0.06, 6.07, 39.18], [2.95, 3.84, 39.18], [-0.05, 4.4, 39.18], [2.94, 2.17, 39.18], [2.2, 6.07, 37.83], [0.69, 3.84, 37.83], [2.21, 4.4, 37.83], [0.67, 2.17, 37.83], [-0.06, 6.07, 36.48], [2.95, 3.84, 36.48], [-0.05, 4.4, 36.48], [2.94, 2.17, 36.48], [2.2, 6.07, 35.13], [0.69, 3.84, 35.13], [2.21, 4.4, 35.13], [0.67, 2.17, 35.13], [-0.06, 6.07, 33.77], [2.95, 3.85, 33.77], [-0.05, 4.4, 33.77], [2.94, 2.17, 33.78], [2.19, 6.07, 32.43], [0.69, 3.84, 32.42], [2.22, 4.39, 32.42], [0.67, 2.17, 32.43], [-0.05, 6.08, 31.02], [2.96, 3.84, 31.03], [-0.04, 4.39, 31.03], [2.95, 2.16, 31.07], [2.05, 5.93, 29.86], [0.8, 3.71, 29.8], [2.2, 4.39, 29.72], [0.71, 2.16, 29.77], [4.31, 5.95, 44.37], [-1.42, 3.72, 44.37], [4.45, 4.44, 44.55], [7.5, 2.21, 44.55], [-2.35, 6.07, 43.27], [5.23, 3.85, 43.27], [6.75, 4.4, 43.24], [5.21, 2.17, 43.24], [4.46, 6.07, 41.86], [-1.57, 3.84, 41.86], [4.48, 4.4, 41.88], [7.47, 2.17, 41.88], [-2.33, 6.07, 40.54], [5.22, 3.84, 40.54], [6.74, 4.4, 40.54], [5.21, 2.17, 40.54], [4.47, 6.07, 39.18], [-1.58, 3.84, 39.18], [4.48, 4.4, 39.18], [7.47, 2.17, 39.18], [-2.33, 6.07, 37.83], [5.22, 3.84, 37.83], [6.74, 4.4, 37.83], [5.21, 2.17, 37.83], [4.47, 6.07, 36.48], [-1.58, 3.84, 36.48], [4.48, 4.4, 36.48], [7.47, 2.17, 36.48], [-2.33, 6.07, 35.13], [5.22, 3.84, 35.13], [6.74, 4.4, 35.13], [5.21, 2.17, 35.13], [4.46, 6.07, 33.78], [-1.57, 3.84, 33.77], [4.48, 4.4, 33.78], [7.47, 2.17, 33.77], [-2.33, 6.07, 32.48], [5.22, 3.84, 32.44], [6.75, 4.4, 32.43], [5.2, 2.17, 32.42], [4.42, 6.08, 31.05], [-1.55, 3.85, 31.03], [4.47, 4.41, 31.07], [7.46, 2.19, 31.05], [-2.55, 5.95, 30.09], [5.39, 3.78, 29.91], [6.74, 4.49, 29.78], [5.23, 2.27, 29.74], [4.31, 1.5, 44.37], [3.11, 8.18, 44.37], [-0.08, 8.89, 44.55], [2.97, 6.67, 44.55], [6.72, 1.62, 43.27], [0.7, 8.3, 43.27], [2.21, 8.85, 43.24], [0.68, 6.63, 43.24], [4.46, 1.61, 41.86], [2.96, 8.29, 41.86], [-0.05, 8.85, 41.88], [2.94, 6.62, 41.88], [6.73, 1.62, 40.54], [0.69, 8.3, 40.54], [2.21, 8.85, 40.54], [0.67, 6.63, 40.54], [4.47, 1.62, 39.18], [2.95, 8.3, 39.18], [-0.05, 8.85, 39.18], [2.94, 6.63, 39.18], [6.73, 1.62, 37.83], [0.69, 8.3, 37.83], [2.21, 8.85, 37.83], [0.67, 6.63, 37.83], [4.47, 1.62, 36.48], [2.95, 8.3, 36.48], [-0.05, 8.85, 36.48], [2.94, 6.63, 36.48], [6.73, 1.62, 35.13], [0.69, 8.3, 35.13], [2.21, 8.85, 35.13], [0.67, 6.63, 35.13], [4.47, 1.61, 33.77], [2.94, 8.3, 33.77], [-0.05, 8.85, 33.76], [2.94, 6.62, 33.77], [6.73, 1.61, 32.43], [0.69, 8.3, 32.39], [2.21, 8.85, 32.42], [0.67, 6.62, 32.42], [4.47, 1.61, 31.01], [2.94, 8.3, 31.02], [-0.03, 8.86, 31.0], [2.92, 6.62, 31.04], [6.58, 1.52, 29.87], [0.82, 8.22, 29.62], [6.76, 0.0, 29.75], [0.69, 6.63, 29.71], [-0.22, 1.5, 44.37], [-1.42, 8.18, 44.37], [4.45, 8.89, 44.55], [-1.56, 6.67, 44.55], [2.19, 1.62, 43.27], [-3.83, 8.3, 43.27], [-2.32, 8.85, 43.24], [5.21, 6.63, 43.24], [-0.07, 1.61, 41.86], [-1.57, 8.29, 41.86], [4.48, 8.85, 41.88], [-1.59, 6.62, 41.88], [2.2, 1.62, 40.54], [-3.84, 8.3, 40.54], [-2.32, 8.85, 40.54], [5.21, 6.63, 40.54], [-0.06, 1.62, 39.18], [-1.58, 8.3, 39.18], [4.48, 8.85, 39.18], [-1.59, 6.63, 39.18], [2.2, 1.62, 37.83], [-3.84, 8.3, 37.83], [-2.32, 8.85, 37.83], [5.21, 6.63, 37.83], [-0.06, 1.62, 36.48], [-1.58, 8.3, 36.48], [4.48, 8.85, 36.48], [-1.59, 6.63, 36.48], [2.2, 1.62, 35.13], [-3.84, 8.3, 35.13], [-2.32, 8.85, 35.13], [5.21, 6.63, 35.13], [-0.07, 1.62, 33.78], [-1.57, 8.3, 33.77], [4.47, 8.85, 33.79], [-1.58, 6.63, 33.79], [2.2, 1.61, 32.46], [-3.84, 8.3, 32.46], [-2.31, 8.85, 32.42], [5.2, 6.62, 32.44], [-0.1, 1.62, 31.05], [-1.53, 8.3, 31.03], [4.47, 8.85, 31.1], [-1.58, 6.64, 31.1], [2.01, 1.44, 30.03], [-3.7, 8.17, 30.0], [-2.36, 8.86, 29.75], [5.23, 6.68, 29.81]], "largest_force_eV_per_A": 0.043}, "run_times": ["structure search with the learned potential PET-MAD and D3 (237 atoms): 808 s on 16 vCPUs (AMD EPYC).", "r²SCAN+rVV10 potentials and edges of a bulk crystal in our DFT code, 2 runs (4 to 18 atoms): 3 to 13 s each on 16 vCPUs (AMD EPYC).", "HSE06 band edges of a bulk crystal in our DFT code, 2 runs (4 to 18 atoms): 4 to 25 s each on 16 vCPUs (AMD EPYC).", "r²SCAN+rVV10 relaxation of a slab in our DFT code (237 atoms): 1,396 s on 16 vCPUs (AMD EPYC).", "r²SCAN+rVV10 single point of a slab in our DFT code, 3 runs (45 to 237 atoms): 65 to 392 s each on 16 vCPUs (AMD EPYC).", "r²SCAN+rVV10 relaxation of a slab in our DFT code, 2 runs (45 to 192 atoms): 50 to 119 s each on 16 vCPUs (AMD EPYC)."]}